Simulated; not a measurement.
{"formula": "Y3Bi5O12", "space_group": "I-43m", "property": "Raman spectrum", "method": {"name": "harmonic modes at Γ, from force constants, Born charges and Raman tensors by perturbation theory in r²SCAN, with Placzek's formula for a powder's areas at 532 nm and 300 K, off resonance", "program": "The DFT code, with our own scripts for the modes, their symmetries and their areas", "known_error": "In our tests on 40 insulators, half of 110 measured Raman lines were met within 1.4%, and nine in ten within 7%; the line of largest area was the one that is measured strongest in 8 of 10 crystals (whose spectra we took from memory), and no efficiency was set against a measured one."}, "notes": ["Strongest means of largest area. Widths aren't calculated, and a narrow line may stand taller.", "Only a few kinds of bond are examined in naming a mode's motion, so it may also stretch others.", "The vibrations are calculated without spin–orbit coupling, which can shift them with such heavy atoms.", "The remaining notes are on the crystal's structure and ground state.", "With spin–orbit coupling a gap in r²SCAN is usually too narrow, so it needn't be nearer the real one than the gap without."], "caution": "Some of these results are doubtful; see the notes after them.", "structure": {"cell": {"a": 10.988}, "sites": [["Y", "12d", 0.25, 0.5, 0], ["Bi", "8c", 0.2387, 0.2387, 0.2387], ["Bi", "12e", 0.282, 0, 0], ["O", "24g", 0.1052, 0.1052, 0.3976], ["O", "24g", 0.1379, 0.1379, 0.6541]], "relaxed_in": "r²SCAN", "starting_structure": "a guess, made by putting other elements into another crystal's structure, and relaxing or resizing it with learned potentials"}, "values": {"lines_allowed_by_symmetry": 32, "strongest_line_cm-1": 577, "strongest_line_percent_of_area": 21, "strongest_line_efficiency_1e-9_per_cm_per_sr": 490, "total_efficiency_1e-9_per_cm_per_sr": 2300, "lines": [{"frequency_cm-1": 62, "symmetry": "T2", "area_percent_of_strongest": "<1", "kinetic_energy_and_motion": "Bi 78%"}, {"frequency_cm-1": 79, "symmetry": "T2", "area_percent_of_strongest": 4, "kinetic_energy_and_motion": "Bi 76%"}, {"frequency_cm-1": 88, "symmetry": "E", "area_percent_of_strongest": 12, "kinetic_energy_and_motion": "Bi 76%, O 15%"}, {"frequency_cm-1": 98, "symmetry": "T2", "area_percent_of_strongest": 25, "kinetic_energy_and_motion": "Bi 89%"}, {"frequency_cm-1": 100, "symmetry": "E", "area_percent_of_strongest": 4, "kinetic_energy_and_motion": "Bi 88%"}, {"frequency_cm-1": 115, "symmetry": "A1", "area_percent_of_strongest": 4, "kinetic_energy_and_motion": "Bi 95%"}, {"frequency_cm-1": 123, "symmetry": "A1", "area_percent_of_strongest": 94, "kinetic_energy_and_motion": "Bi 95%"}, {"frequency_cm-1": 127, "symmetry": "T2", "area_percent_of_strongest": 4, "kinetic_energy_and_motion": "Bi 80%, Y 18%"}, {"frequency_cm-1": 151, "symmetry": "T2", "area_percent_of_strongest": 26, "kinetic_energy_and_motion": "Y 35%, Bi 33%, O 32%"}, {"frequency_cm-1": 171, "symmetry": "T2", "area_percent_of_strongest": "<1", "kinetic_energy_and_motion": "Y 70%, O 20%"}, {"frequency_cm-1": 198, "symmetry": "E", "area_percent_of_strongest": 2, "kinetic_energy_and_motion": "O 63%, Bi 21%, Y 16%"}, {"frequency_cm-1": 200, "symmetry": "T2", "area_percent_of_strongest": "<1", "kinetic_energy_and_motion": "Y 60%, O 21%, Bi 18%"}, {"frequency_cm-1": 223, "symmetry": "T2", "area_percent_of_strongest": "<1", "kinetic_energy_and_motion": "O 82%"}, {"frequency_cm-1": 236, "symmetry": "E", "area_percent_of_strongest": 8, "kinetic_energy_and_motion": "Y 60%, O 35%"}, {"frequency_cm-1": 252, "symmetry": "T2", "area_percent_of_strongest": 5, "kinetic_energy_and_motion": "O 55%, Y 40%"}, {"frequency_cm-1": 264, "symmetry": "E", "area_percent_of_strongest": 6, "kinetic_energy_and_motion": "O 93%"}, {"frequency_cm-1": 292, "symmetry": "A1", "area_percent_of_strongest": 24, "kinetic_energy_and_motion": "O 99%"}, {"frequency_cm-1": 293, "symmetry": "T2", "area_percent_of_strongest": 13, "kinetic_energy_and_motion": "O 86%"}, {"frequency_cm-1": 317, "symmetry": "T2", "area_percent_of_strongest": "<1", "kinetic_energy_and_motion": "O 90%"}, {"frequency_cm-1": 346, "symmetry": "T2", "area_percent_of_strongest": 1, "kinetic_energy_and_motion": "O 91%"}, {"frequency_cm-1": 347, "symmetry": "E", "area_percent_of_strongest": 5, "kinetic_energy_and_motion": "O 95%"}, {"frequency_cm-1": 353, "symmetry": "A1", "area_percent_of_strongest": "<1", "kinetic_energy_and_motion": "O 98%"}, {"frequency_cm-1": 413, "symmetry": "T2", "area_percent_of_strongest": 23, "kinetic_energy_and_motion": "O 93%"}, {"frequency_cm-1": 509, "symmetry": "E", "area_percent_of_strongest": "<1", "kinetic_energy_and_motion": "O 98%; stretches Bi–O"}, {"frequency_cm-1": 520, "symmetry": "T2", "area_percent_of_strongest": 1, "kinetic_energy_and_motion": "O 98%; stretches Bi–O"}, {"frequency_cm-1": 535, "symmetry": "T2", "area_percent_of_strongest": 2, "kinetic_energy_and_motion": "O 96%; stretches Bi–O"}, {"frequency_cm-1": 554, "symmetry": "E", "area_percent_of_strongest": 1, "kinetic_energy_and_motion": "O 97%; stretches Bi–O"}, {"frequency_cm-1": 577, "symmetry": "A1", "area_percent_of_strongest": 100, "kinetic_energy_and_motion": "O 97%; stretches Bi–O"}, {"frequency_cm-1": 595, "symmetry": "T2", "area_percent_of_strongest": 18, "kinetic_energy_and_motion": "O 97%; stretches Bi–O"}, {"frequency_cm-1": 616, "symmetry": "E", "area_percent_of_strongest": 2, "kinetic_energy_and_motion": "O 96%; stretches Bi–O"}, {"frequency_cm-1": 634, "symmetry": "A1", "area_percent_of_strongest": 79, "kinetic_energy_and_motion": "O 96%; stretches Bi–O"}, {"frequency_cm-1": 640, "symmetry": "T2", "area_percent_of_strongest": "<1", "kinetic_energy_and_motion": "O 96%; stretches Bi–O"}], "optical_modes_by_where_symmetry_allows_them": {"Raman": "6A1 + 9E", "Raman and infrared": "17T2", "neither Raman nor infrared": "3A2 + 13T1"}, "mean_electronic_permittivity": 4.86}, "ground_state": {"method": "r²SCAN", "program": "dft", "energy_above_hull_meV_per_atom": 0, "magnetic_order": "none"}, "notes_on_the_results": {"notes": ["The line at 123 cm⁻¹ is 94% as strong as the strongest, so a small error could make them change places.", "In the vibration at 577 cm⁻¹, with the largest move of an atom taken as 0.1 Å, the first-order changes of length include −0.07 to +0.10 Å for Bi–O (2.07 to 2.26 Å long, and changing most at 2.13) and −0.04 to −0.03 Å for Y–O (2.27 to 2.58 Å long).", "For the three strongest lines, the sites with at least 15% of the kinetic energy are: O2 (59%) and O1 (38%) in the A1 line at 577 cm⁻¹; Bi2 (78%) and Bi1 (17%) in the A1 line at 123 cm⁻¹; O1 (62%) and O2 (34%) in the A1 line at 634 cm⁻¹. An element's sites are numbered in the structure's order.", "Polar modes are given at their transverse frequencies, with only the Raman area that is scattered within about 15 cm⁻¹ of those. Their longitudinal and oblique waves scatter at other frequencies, up to 654 cm⁻¹, and are left out of the lines, the total and the shares.", "A separate calculation of its harmonic spectrum, by frozen waves, found no imaginary mode at its own wavevectors.", "The remaining notes are on the crystal's structure and ground state.", "The ground state's band edges weren't searched for again with spin–orbit coupling, so its gap with that may be too wide.", "Without spin–orbit coupling, a wide gap in r²SCAN of an oxide of Bi is typically within about 10% of the measured edge of absorption."]}, "run_times": {"this_property": ["r²SCAN DFPT Γ-point phonons, permittivity and Born charges with their ground state (40 atoms, 3×3×3 k-mesh, further k-points of its own for the field's response): 2.3 min on 16 vCPUs (AMD EPYC).", "r²SCAN DFPT Raman tensors and χ⁽²⁾ with their ground state (40 atoms, 2×2×2 k-mesh, further k-points of its own for the field's response): 2.2 min on 16 vCPUs (AMD EPYC).", "Together these used 73 vCPU-minutes."]}}